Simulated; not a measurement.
{"material": "amorphous Si₇₈La₂₂ oxynitride with 12% N", "family": "silicate, aluminate and oxynitride glasses", "design": {"Al": 0, "Mg": 0, "Sr": 0, "La": 22, "Y": 0, "Sc": 0, "Ta": 0, "Ti": 0, "nitrogen": 12}, "nominal_atomic_percent": {"Si": 28.03, "La": 7.91, "O": 56.38, "N": 7.69}, "method": "One small cell of this glass, which a learned potential quenched from the melt. r²SCAN in the DFT code relaxed the atoms without spin, in a cell whose volume the potential had set, and HSE06 was run on the result. A gap lies between a cell's highest filled and lowest empty levels at Γ, so tail and defect states count. The formation energy is from the elements' crystals and O₂ and N₂ molecules, with no correction. The quench is many orders of magnitude faster than any real melt's, and the glass has no hydrogen or pores, so a deposited film may be denser or lighter. This composition may crystallise, unmix or lose nitrogen when it is really melted.", "check_against_measurements": "None of these values has been checked against measurements.", "atoms_in_the_cell": {"La": 6, "N": 6, "O": 44, "Si": 22}, "shows_crystalline_order": false, "formation_energy_ev_per_atom": -2.835, "r2scan_gap_ev": 3.505, "hse06_gap_ev": 4.992, "relaxation": {"converged": true, "steps": 5, "energy_change_ev": -0.098, "largest_force_left_ev_per_angstrom": 0.061}, "structure_from_the_learned_potential": {"cubic_cell_side_angstrom": 10.407, "positions_angstrom": {"La": [[1.897, 6.805, 5.148], [6.292, 9.217, 1.398], [3.017, 0.069, 3.517], [6.057, 5.648, 3.734], [4.198, 3.365, 7.166], [3.099, 10.236, 7.564]], "N": [[7.554, 3.68, 3.463], [5.406, 1.184, 7.137], [8.027, 2.534, 6.096], [10.102, 0.766, 6.217], [1.292, 8.331, 0.99], [7.181, 7.973, 9.968]], "O": [[9.349, 6.582, 0.77], [3.517, 5.486, 8.837], [3.118, 7.867, 7.48], [1.219, 5.956, 10.046], [5.852, 4.013, 5.515], [5.818, 3.273, 9.641], [0.618, 2.695, 4.65], [9.348, 9.016, 4.927], [2.238, 1.957, 6.541], [5.585, 6.73, 7.938], [7.94, 7.624, 7.276], [8.108, 6.964, 4.693], [10.198, 0.128, 0.799], [2.777, 7.941, 3.232], [10.104, 3.344, 2.328], [8.397, 5.149, 6.562], [1.702, 10.309, 9.315], [3.676, 1.957, 9.049], [2.904, 4.192, 0.608], [10.351, 6.855, 6.214], [8.268, 3.476, 8.634], [6.577, 8.817, 3.7], [1.339, 5.077, 3.675], [7.969, 3.016, 0.81], [5.926, 9.24, 8.078], [4.47, 4.395, 2.754], [3.881, 9.346, 1.507], [7.289, 5.32, 10.138], [5.886, 0.706, 9.889], [8.536, 1.23, 2.538], [7.348, 10.372, 5.701], [7.958, 0.62, 8.096], [6.935, 6.832, 1.892], [2.306, 2.731, 2.727], [3.737, 5.657, 6.296], [10.248, 8.369, 9.461], [4.464, 10.058, 5.185], [3.496, 6.781, 0.783], [0.388, 0.121, 3.44], [5.933, 1.663, 4.443], [10.373, 3.35, 7.133], [1.66, 9.499, 5.366], [4.395, 2.121, 1.268], [8.77, 9.038, 2.498]], "Si": [[3.558, 3.433, 1.889], [8.406, 0.927, 6.536], [9.603, 0.052, 2.291], [4.003, 6.551, 7.639], [4.857, 2.015, 10.107], [0.963, 3.571, 3.337], [8.114, 8.486, 3.978], [6.904, 2.962, 4.838], [8.521, 2.894, 2.348], [0.177, 10.019, 5.056], [2.787, 5.611, 10.291], [5.774, 0.511, 5.597], [7.726, 6.671, 0.482], [8.775, 6.697, 6.238], [0.714, 9.544, 10.269], [8.765, 3.692, 7.115], [0.281, 7.195, 0.126], [6.349, 0.387, 8.298], [7.373, 3.748, 9.932], [0.675, 2.224, 6.189], [6.735, 7.829, 8.355], [2.853, 8.053, 1.615]]}}, "structure_relaxed_by_dft": {"cubic_cell_side_angstrom": 10.407, "positions_angstrom": {"La": [[1.892, 6.795, 5.157], [6.304, 9.181, 1.375], [3.001, 0.022, 3.504], [6.025, 5.669, 3.705], [4.188, 3.395, 7.163], [3.039, 10.249, 7.574]], "N": [[7.547, 3.696, 3.454], [5.376, 1.176, 7.128], [7.993, 2.532, 6.09], [10.077, 0.776, 6.21], [1.32, 8.31, 1.031], [7.201, 7.945, 9.945]], "O": [[9.365, 6.549, 0.768], [3.534, 5.502, 8.835], [3.13, 7.894, 7.53], [1.243, 5.985, 10.032], [5.844, 4.059, 5.503], [5.843, 3.259, 9.634], [0.61, 2.708, 4.636], [9.327, 9.007, 4.949], [2.218, 1.973, 6.532], [5.599, 6.724, 7.915], [7.951, 7.622, 7.259], [8.127, 6.942, 4.674], [10.213, 0.137, 0.836], [2.848, 7.919, 3.261], [10.113, 3.377, 2.327], [8.376, 5.15, 6.555], [1.755, 10.31, 9.415], [3.66, 2.017, 9.043], [2.909, 4.18, 0.581], [10.357, 6.828, 6.242], [8.273, 3.471, 8.62], [6.568, 8.761, 3.694], [1.381, 5.073, 3.678], [7.987, 3.002, 0.812], [5.93, 9.226, 8.049], [4.444, 4.395, 2.738], [3.891, 9.327, 1.502], [7.298, 5.303, 10.133], [5.842, 0.689, 9.867], [8.552, 1.248, 2.58], [7.317, 10.379, 5.687], [7.932, 0.619, 8.094], [6.97, 6.837, 1.872], [2.31, 2.726, 2.709], [3.727, 5.683, 6.3], [10.258, 8.391, 9.518], [4.456, 10.062, 5.167], [3.514, 6.753, 0.815], [0.384, 0.109, 3.47], [5.897, 1.696, 4.448], [10.356, 3.365, 7.102], [1.643, 9.48, 5.387], [4.408, 2.13, 1.249], [8.772, 9.047, 2.521]], "Si": [[3.554, 3.428, 1.871], [8.371, 0.925, 6.527], [9.604, 0.053, 2.318], [4.008, 6.576, 7.637], [4.849, 2.027, 10.083], [0.976, 3.582, 3.326], [8.113, 8.465, 3.985], [6.88, 2.995, 4.828], [8.536, 2.915, 2.353], [0.156, 10.013, 5.076], [2.801, 5.615, 10.286], [5.75, 0.532, 5.583], [7.751, 6.653, 0.464], [8.784, 6.685, 6.222], [0.736, 9.54, 10.322], [8.746, 3.692, 7.096], [0.296, 7.193, 0.148], [6.321, 0.379, 8.283], [7.391, 3.734, 9.93], [0.661, 2.239, 6.172], [6.745, 7.824, 8.336], [2.884, 8.025, 1.638]]}}, "run_times": ["a learned potential's quench at 7 K/ps in LAMMPS, 4 melts to a run, 4 runs (398 atoms): 4,233 to 5,279 s each on 4 vCPUs (AMD EPYC).", "a learned potential's quench of 6 small cells in LAMMPS (78 atoms): 196 s on 4 vCPUs (AMD EPYC).", "r²SCAN relaxation, 6 runs (78 atoms): 27 to 103 s each on 16 vCPUs (Intel Xeon).", "r²SCAN single point, 6 runs (78 atoms): 8 to 17 s each on 16 vCPUs (Intel Xeon).", "HSE06 single point, 6 runs (78 atoms): 17 to 45 s each on 16 vCPUs (Intel Xeon)."]}